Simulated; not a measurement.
{"material": "P6₃/mmc CuS(0001) on Cmcm Ca₃VN₃(010)", "family": "metals on semiconductors and insulators", "design": {"substrate": "Ca3VN3", "film": "CuS", "fit": 1}, "method": "One abrupt interface between two stoichiometric slabs in vacuum, at 0 K, with the film strained to the substrate. Indices are on the axes of each space group's standard setting. Each crystal was relaxed beforehand in r²SCAN+rVV10 in VASP. The learned potential PET-MAD ranked its faces and endings, and with D3 chose the arrangement, and but for magnetic metals and some other magnets set the film's thinning and inner displacements and each slab's far face, which DFT holds as they are. r²SCAN+rVV10 in our DFT code (PAW, 480 eV, dipole correction) relaxed up to 6 Å on each side of the interface, and the same atoms of each slab alone, for up to three pairs of endings. The values are those of the pair with the highest work of separation less the cost of its two cuts, which is the potential's less what the bare slabs gain in DFT. Band edges are those of the unstrained bulk crystals in HSE06, plus any spin–orbit shift from r²SCAN in VASP, lined up by the atoms' potentials in each slab's middle, and followed to the interface along any field there.", "check_against_measurements": {"summary": "The barriers were compared with published measurements on 249 pairs, whatever face was measured and with a pair's two barriers related by its measured gap, and were 0.45 eV off for electrons and 0.53 for holes (root mean square), with the largest misses on wide gaps. Their differences between two substrates under one metal beat predicting none, though for electrons only narrowly without the gaps of over 5 eV, but those between two metals on one substrate didn't: they were 0.44 eV off against 0.38, though 70% of those measured at 0.2 eV or more had the right sign. The works were compared with those of 62 pairs, mostly from liquid drops on ceramics or glass and then raised by 28% (the median by which the solid metals' calculated surface energies exceed their liquids' measured surface tensions), and were 0.76 J/m² too high on average, most of all on nitrides, SiC and diamond, and their differences were worse than predicting none (1.04 against 0.54 J/m²). The dipole is unchecked. Where two metals' barriers were calculated to differ by 0.65 eV or more, the measured difference was typically a third of that, so a ranking of metals is the calculation's, and may not hold in real contacts. The 25 electron barriers that were calculated at 0.6 eV or less, with 1.5 eV or more for holes, were 0.5 eV too low on average. About a fifth of the library was added after this comparison: most of its magnets, ordered alloys and semimetals, every crystal of over 24 atoms, and those with Pr, Nd or a noble gas. Eleven electron barriers with those metals, seven of them Cr's, were then 0.77 eV off, or 0.43 without Cr on BN, which was 2.2 eV too low. Three more were stopped unfinished.", "properties": {"electron barrier": {"bar": "missed, with an error in a change of substrate of 0.63 eV, against a bar of 0.40 and 1.31 for predicting no change", "least_change_taken_as_resolved": "0.65 eV"}, "hole barrier": {"bar": "missed, with an error in a change of substrate of 0.80 eV, against a bar of 0.40 and 1.71 for predicting no change", "least_change_taken_as_resolved": "0.8 eV"}}, "failed": {"a barrier's change between two metals on one substrate": "an error of 0.44 eV, against a bar of 0.40 and 0.38 for predicting no change", "work of separation": "an error in a change of 1.04 J/m², against a bar of 0.45 and 0.54 for predicting no change"}}, "known_limit": "Against measurements of liquid metals on crystals with a gap, this method's works of separation did worse than predicting no change. They are those of ideal, clean faces, and can be many times the measured ones, above all on diamond, SiC and nitrides.", "warnings": ["Nothing tests how far the two crystals would react in time, or whether this interface could be grown. Other faces, endings or oxygen contents can give very different values."], "caution": "Some of these results are doubtful; see the notes after them.", "substrate": {"formula": "Ca3VN3", "space_group": "Cmcm", "lattice_lengths_A": [8.495, 10.317, 5.046], "face": "(010)", "cells_in_the_ending": 1, "outer_planes_before_relaxing": "Ca₃N₃, V at 0.9 Å, V at 2.0 Å, Ca₃N₃ at 2.8 Å", "on_the_relaxed_bare_face": "each element's outermost atom lies at a depth of 0.0 Å for Ca, 0.3 Å for N and 1.0 Å for V", "hse06_gap_eV": 1.91, "r2scan_rvv10_gap_without_spin_orbit_coupling_eV": 1.05, "spin_orbit_coupling_included": false, "bare_ionisation_energy_eV": 2.88, "bare_electron_affinity_eV": 0.97}, "film": {"formula": "CuS", "space_group": "P6_3/mmc", "lattice_lengths_A": [3.755, 3.755, 16.253], "face": "(0001)", "cells_in_the_ending": 1, "outer_planes_before_relaxing": "CuS, Cu at 2.3 Å", "on_the_relaxed_bare_face": "each element's outermost atom lies at a depth of 0.0 Å for S and 0.0 Å for Cu", "note": "The lattice lengths are the unstrained crystal's, and the bare levels the strained film's.", "bare_work_function_eV": 5.64}, "fit": "7 cells of CuS(0001) on 2 of Ca₃VN₃(010), with [1-540] along [101], in 85.7 Å² and 224 atoms; the film is strained by +1.6% and −1.3% in the plane and +0.0% along its normal", "values": {"electron_barrier_eV": 1.46, "hole_barrier_eV": 0.45, "work_of_separation_J_per_m2": 1.45, "shortest_distance_across_A": 2.73, "interface_dipole_eV": 3.2}, "standard_errors": {"electron_barrier_eV": 0.2, "hole_barrier_eV": 0.2, "interface_dipole_eV": 0.2}, "definitions": {"electron_barrier_eV": "The substrate's conduction edge less the Fermi level.", "hole_barrier_eV": "The Fermi level less the substrate's valence edge.", "work_of_separation_J_per_m2": "The energy to part the interface into two relaxed slabs, with the film still strained.", "shortest_distance_across_A": "The shortest distance between an atom of the substrate and one of the film.", "interface_dipole_eV": "How far joining raises the film's levels against the substrate's, from where a common vacuum level puts them.", "standard_errors": "Rough allowances for tied endings, a field in a slab, charge in r²SCAN's bands or a semimetal's gap on the k-mesh. They aren't statistical, and leave out the method's own error."}, "search": ["the learned potential PET-MAD, with D3's dispersion, relaxed 32 placings of 2 pairs of endings, and has a work of separation of 1.81 J/m² for this one", "Ca₃VN₃ ends, before relaxing and in one cell of its face, in Ca₃N₃, V at 0.9 Å, V at 2.0 Å, Ca₃N₃ at 2.8 Å", "CuS ends, before relaxing and in one cell of its face, in CuS, Cu at 2.3 Å"], "other_endings": ["in the same DFT with CuS ending in Cu, S at 0.7 Å, S at 2.8 Å, which ranks 0.13 J/m² behind: electron barrier 1.29 eV, hole barrier 0.62 eV, dipole +1.51 eV and work of separation 1.31 J/m², with a bare work function of 3.78 eV for CuS and Cu–N nearest across (its joined cell's furthest atom, of Cu, moved 1.57 Å; less sure, for a rearranged joined cell)"], "bonding": "shortest distance across 2.73 Å (S–Ca, the film's atom first); contacts within 1.17 times their covalent radii and 0.7 Å of both atoms' shortest: S–Ca 21.0 per nm² at 2.73–3.25 Å, Cu–Ca 19.8 per nm² at 3.05–3.58 Å", "structure": {"cell_A": [[5.046, 8.495, 0.0], [-5.046, 8.495, 0.0], [0.0, 0.0, 53.76]], "symbols": "Ca Ca Ca N N N V V N N N Ca Ca Ca Ca Ca Ca N N N V V N N N Ca Ca Ca Ca Ca Ca N N N V V N N N Ca Ca Ca Ca Ca Ca N N N V V N N N Ca Ca Ca Ca Ca Ca N N N V V N N N Ca Ca Ca Ca Ca Ca N N N V V N N N Ca Ca Ca Ca Ca Ca N N N V V N N N Ca Ca Ca Ca Ca Ca N N N V V N N N Ca Ca Ca Ca Ca Ca N N N V V N N N Ca Ca Ca Ca Ca Ca N N N V V N N N Ca Ca Ca Cu S S Cu Cu S Cu S S Cu Cu S Cu S S Cu Cu S Cu S S Cu Cu S Cu S S Cu Cu S Cu S S Cu Cu S Cu S S Cu Cu S Cu S S Cu Cu S Cu S S Cu Cu S Cu S S Cu Cu S Cu S S Cu Cu S Cu S S Cu Cu S Cu S S Cu Cu S Cu S S Cu Cu S", "substrate_atoms": 140, "positions_from_the_learned_potential_A": [[1.26, 4.25, 7.02], [-1.26, 10.41, 7.31], [3.79, 6.57, 7.31], [1.25, 6.8, 7.39], [-3.79, 10.18, 7.4], [-1.27, 12.74, 7.38], [-3.78, 8.49, 8.04], [-1.26, 12.74, 9.17], [-3.79, 8.49, 9.85], [-1.26, 14.4, 9.87], [-1.26, 11.08, 9.87], [1.26, 2.42, 9.94], [1.26, 6.07, 9.94], [-1.26, 8.49, 10.03], [-3.78, 8.5, 12.24], [-1.26, 14.56, 12.32], [-1.26, 10.93, 12.32], [1.26, 2.6, 12.41], [1.26, 5.89, 12.41], [-1.26, 8.5, 12.44], [1.26, 4.25, 13.16], [-1.26, 8.5, 14.25], [1.26, 4.25, 14.97], [-1.26, 10.14, 15.0], [3.78, 6.85, 15.0], [1.26, 6.68, 15.09], [-3.78, 10.31, 15.09], [-1.26, 12.74, 15.16], [1.26, 4.25, 17.4], [-1.26, 10.31, 17.48], [3.78, 6.68, 17.48], [1.26, 6.85, 17.57], [-3.78, 10.14, 17.57], [-1.26, 12.74, 17.59], [-3.78, 8.5, 18.32], [-1.26, 12.74, 19.41], [-3.78, 8.5, 20.13], [-1.26, 14.39, 20.16], [-1.26, 11.1, 20.16], [1.26, 2.43, 20.25], [1.26, 6.06, 20.25], [-1.26, 8.5, 20.32], [-3.78, 8.5, 22.56], [-1.26, 14.56, 22.63], [-1.26, 10.93, 22.63], [1.26, 2.6, 22.73], [1.26, 5.89, 22.73], [-1.26, 8.5, 22.75], [1.26, 4.25, 23.48], [-1.26, 8.5, 24.57], [1.26, 4.25, 25.29], [-1.26, 10.14, 25.32], [3.78, 6.85, 25.32], [1.26, 6.68, 25.41], [-3.78, 10.31, 25.41], [-1.26, 12.74, 25.48], [1.25, 3.96, 28.14], [-1.29, 10.36, 27.89], [3.66, 6.73, 27.83], [1.21, 7.16, 27.75], [-3.74, 9.96, 27.72], [-1.22, 12.84, 27.98], [-3.74, 8.34, 28.54], [-1.36, 12.99, 29.83], [-3.43, 8.18, 30.25], [3.3, 6.15, 30.16], [-2.57, 11.82, 30.2], [0.47, 3.45, 31.53], [1.09, 6.82, 31.0], [-1.91, 9.64, 31.21], [1.26, 12.74, 7.02], [3.78, 10.41, 7.31], [-1.26, 6.57, 7.31], [-3.8, 6.8, 7.39], [1.26, 10.18, 7.4], [-1.27, 4.24, 7.38], [1.27, 8.49, 8.04], [-1.26, 4.24, 9.17], [1.26, 8.49, 9.85], [-1.26, 5.91, 9.87], [-1.26, 2.59, 9.87], [1.26, 10.91, 9.94], [1.26, 14.57, 9.94], [3.79, 8.49, 10.03], [1.26, 8.5, 12.24], [-1.26, 6.06, 12.32], [-1.26, 2.43, 12.32], [1.26, 11.1, 12.41], [1.26, 14.39, 12.41], [3.78, 8.5, 12.44], [1.26, 12.74, 13.16], [3.78, 8.5, 14.25], [1.26, 12.74, 14.97], [3.78, 10.14, 15.0], [-1.26, 6.85, 15.0], [-3.78, 6.68, 15.09], [1.26, 10.31, 15.09], [-1.26, 4.25, 15.16], [1.26, 12.74, 17.4], [3.78, 10.31, 17.48], [-1.26, 6.68, 17.48], [-3.78, 6.85, 17.57], [1.26, 10.14, 17.57], [-1.26, 4.25, 17.59], [1.26, 8.5, 18.32], [-1.26, 4.25, 19.41], [1.26, 8.5, 20.13], [-1.26, 5.89, 20.16], [-1.26, 2.6, 20.16], [1.26, 10.93, 20.25], [1.26, 14.56, 20.25], [3.78, 8.5, 20.32], [1.26, 8.5, 22.56], [-1.26, 6.06, 22.63], [-1.26, 2.43, 22.63], [1.26, 11.1, 22.73], [1.26, 14.39, 22.73], [3.78, 8.5, 22.75], [1.26, 12.74, 23.48], [3.78, 8.5, 24.57], [1.26, 12.74, 25.29], [3.78, 10.14, 25.32], [-1.26, 6.85, 25.32], [-3.78, 6.68, 25.41], [1.26, 10.31, 25.41], [-1.26, 4.25, 25.48], [1.2, 12.8, 27.74], [3.83, 10.2, 27.75], [-1.15, 6.63, 27.93], [-3.72, 6.79, 27.7], [1.28, 10.3, 27.69], [-1.31, 4.14, 27.75], [1.14, 8.76, 28.55], [-1.5, 4.03, 29.51], [0.13, 8.94, 29.98], [-0.61, 5.32, 30.25], [-1.23, 2.42, 30.13], [1.61, 10.64, 31.17], [-2.7, 6.2, 31.32], [4.49, 8.23, 31.13], [-1.22, 7.51, 46.74], [-1.97, 9.55, 46.54], [-1.97, 9.59, 44.36], [-3.44, 7.98, 43.67], [-1.27, 7.6, 41.36], [-3.41, 7.98, 41.36], [-3.42, 7.99, 39.04], [-1.96, 9.6, 38.35], [-1.95, 9.58, 36.24], [-1.21, 7.53, 35.53], [-3.29, 7.91, 33.84], [-1.17, 7.57, 33.18], [1.66, 5.08, 46.74], [0.91, 7.12, 46.54], [0.91, 7.16, 44.36], [-0.56, 5.56, 43.67], [1.61, 5.17, 41.36], [-0.52, 5.56, 41.36], [-0.54, 5.56, 39.04], [0.93, 7.17, 38.35], [0.93, 7.15, 36.24], [1.68, 5.1, 35.59], [-0.48, 5.52, 33.68], [1.67, 5.12, 33.3], [-1.94, 3.87, 46.74], [-2.69, 5.91, 46.54], [-2.69, 5.94, 44.36], [0.88, 12.84, 43.67], [-1.99, 3.95, 41.36], [0.92, 12.84, 41.36], [0.9, 12.85, 39.04], [-2.68, 5.95, 38.35], [-2.67, 5.92, 36.24], [-1.93, 3.89, 35.5], [0.94, 12.81, 33.44], [-1.95, 3.89, 33.19], [-4.11, 9.94, 46.74], [0.19, 3.48, 46.54], [0.19, 3.52, 44.36], [3.77, 10.41, 43.67], [0.89, 1.53, 41.36], [3.8, 10.41, 41.36], [3.79, 10.42, 39.04], [0.2, 3.53, 38.35], [0.2, 3.51, 36.26], [-4.09, 9.97, 35.57], [3.85, 10.32, 33.62], [-4.07, 9.92, 33.25], [2.38, 8.72, 46.74], [1.63, 10.76, 46.54], [1.63, 10.8, 44.36], [0.16, 9.2, 43.67], [2.33, 8.81, 41.36], [0.2, 9.2, 41.36], [0.18, 9.21, 39.04], [1.65, 10.81, 38.35], [1.65, 10.8, 36.23], [2.39, 8.76, 35.49], [0.3, 9.17, 33.65], [2.4, 8.72, 33.06], [0.22, 14.79, 46.74], [4.52, 8.33, 46.54], [4.51, 8.37, 44.36], [3.05, 6.77, 43.67], [0.17, 14.88, 41.36], [3.08, 6.77, 41.36], [3.07, 6.78, 39.04], [4.53, 8.38, 38.35], [4.52, 8.36, 36.24], [0.24, 14.83, 35.52], [3.17, 6.7, 33.58], [0.26, 14.88, 33.18], [-0.5, 11.15, 46.74], [-1.25, 13.19, 46.54], [-1.25, 13.23, 44.36], [-2.72, 11.62, 43.67], [-0.55, 11.24, 41.36], [-2.69, 11.62, 41.36], [-2.7, 11.63, 39.04], [-1.24, 13.24, 38.35], [-1.22, 13.22, 36.24], [-0.48, 11.17, 35.49], [-2.6, 11.57, 33.77], [-0.48, 11.19, 33.13]], "relaxed_positions_A": [[1.26, 4.25, 7.02], [-1.26, 10.41, 7.31], [3.79, 6.57, 7.31], [1.25, 6.8, 7.39], [-3.79, 10.18, 7.4], [-1.27, 12.74, 7.38], [-3.78, 8.49, 8.04], [-1.26, 12.74, 9.17], [-3.79, 8.49, 9.85], [-1.26, 14.4, 9.87], [-1.26, 11.08, 9.87], [1.26, 2.42, 9.94], [1.26, 6.07, 9.94], [-1.26, 8.49, 10.03], [-3.78, 8.5, 12.24], [-1.26, 14.56, 12.32], [-1.26, 10.93, 12.32], [1.26, 2.6, 12.41], [1.26, 5.89, 12.41], [-1.26, 8.5, 12.44], [1.26, 4.25, 13.16], [-1.26, 8.5, 14.25], [1.26, 4.25, 14.97], [-1.26, 10.14, 15.0], [3.78, 6.85, 15.0], [1.26, 6.68, 15.09], [-3.78, 10.31, 15.09], [-1.26, 12.74, 15.16], [1.26, 4.25, 17.4], [-1.26, 10.31, 17.48], [3.78, 6.68, 17.48], [1.26, 6.85, 17.57], [-3.78, 10.14, 17.57], [-1.26, 12.74, 17.59], [-3.78, 8.5, 18.32], [-1.26, 12.74, 19.41], [-3.78, 8.5, 20.13], [-1.26, 14.39, 20.16], [-1.26, 11.1, 20.16], [1.26, 2.43, 20.25], [1.26, 6.06, 20.25], [-1.26, 8.5, 20.32], [-3.78, 8.5, 22.56], [-1.26, 14.56, 22.63], [-1.26, 10.93, 22.63], [1.26, 2.6, 22.73], [1.26, 5.89, 22.73], [-1.26, 8.5, 22.75], [1.26, 4.25, 23.48], [-1.26, 8.5, 24.57], [1.26, 4.25, 25.29], [-1.26, 10.14, 25.32], [3.78, 6.85, 25.32], [1.26, 6.68, 25.41], [-3.78, 10.31, 25.41], [-1.26, 12.74, 25.48], [1.26, 3.97, 28.15], [-1.28, 10.36, 27.89], [3.65, 6.71, 27.81], [1.19, 7.22, 27.78], [-3.71, 9.96, 27.75], [-1.24, 12.83, 27.98], [-3.82, 8.35, 28.58], [-1.34, 13.01, 29.83], [-3.43, 8.2, 30.29], [3.29, 6.16, 30.17], [-2.54, 11.84, 30.26], [0.45, 3.42, 31.53], [1.07, 6.78, 31.02], [-1.89, 9.66, 31.23], [1.26, 12.74, 7.02], [3.78, 10.41, 7.31], [-1.26, 6.57, 7.31], [-3.8, 6.8, 7.39], [1.26, 10.18, 7.4], [-1.27, 4.24, 7.38], [1.27, 8.49, 8.04], [-1.26, 4.24, 9.17], [1.26, 8.49, 9.85], [-1.26, 5.91, 9.87], [-1.26, 2.59, 9.87], [1.26, 10.91, 9.94], [1.26, 14.57, 9.94], [3.79, 8.49, 10.03], [1.26, 8.5, 12.24], [-1.26, 6.06, 12.32], [-1.26, 2.43, 12.32], [1.26, 11.1, 12.41], [1.26, 14.39, 12.41], [3.78, 8.5, 12.44], [1.26, 12.74, 13.16], [3.78, 8.5, 14.25], [1.26, 12.74, 14.97], [3.78, 10.14, 15.0], [-1.26, 6.85, 15.0], [-3.78, 6.68, 15.09], [1.26, 10.31, 15.09], [-1.26, 4.25, 15.16], [1.26, 12.74, 17.4], [3.78, 10.31, 17.48], [-1.26, 6.68, 17.48], [-3.78, 6.85, 17.57], [1.26, 10.14, 17.57], [-1.26, 4.25, 17.59], [1.26, 8.5, 18.32], [-1.26, 4.25, 19.41], [1.26, 8.5, 20.13], [-1.26, 5.89, 20.16], [-1.26, 2.6, 20.16], [1.26, 10.93, 20.25], [1.26, 14.56, 20.25], [3.78, 8.5, 20.32], [1.26, 8.5, 22.56], [-1.26, 6.06, 22.63], [-1.26, 2.43, 22.63], [1.26, 11.1, 22.73], [1.26, 14.39, 22.73], [3.78, 8.5, 22.75], [1.26, 12.74, 23.48], [3.78, 8.5, 24.57], [1.26, 12.74, 25.29], [3.78, 10.14, 25.32], [-1.26, 6.85, 25.32], [-3.78, 6.68, 25.41], [1.26, 10.31, 25.41], [-1.26, 4.25, 25.48], [1.17, 12.81, 27.73], [3.85, 10.23, 27.73], [-1.16, 6.64, 27.92], [-3.69, 6.81, 27.73], [1.24, 10.26, 27.71], [-1.31, 4.14, 27.78], [1.27, 8.77, 28.64], [-1.56, 4.03, 29.54], [0.19, 8.92, 30.03], [-0.62, 5.29, 30.29], [-1.29, 2.42, 30.16], [1.6, 10.65, 31.27], [-2.73, 6.2, 31.33], [4.46, 8.22, 31.16], [-1.24, 7.48, 46.82], [-1.99, 9.52, 46.63], [-1.99, 9.56, 44.45], [-3.46, 7.96, 43.76], [-1.29, 7.57, 41.45], [-3.42, 7.96, 41.45], [-3.44, 7.97, 39.13], [-1.97, 9.57, 38.44], [-1.97, 9.58, 36.33], [-1.23, 7.54, 35.59], [-3.3, 7.9, 33.85], [-1.18, 7.55, 33.24], [1.65, 5.06, 46.82], [0.9, 7.09, 46.63], [0.9, 7.13, 44.45], [-0.57, 5.53, 43.76], [1.6, 5.14, 41.45], [-0.54, 5.53, 41.45], [-0.55, 5.54, 39.13], [0.91, 7.14, 38.44], [0.91, 7.15, 36.33], [1.65, 5.11, 35.64], [-0.49, 5.5, 33.74], [1.66, 5.09, 33.36], [-1.96, 3.84, 46.82], [-2.71, 5.88, 46.63], [-2.71, 5.92, 44.45], [0.87, 12.81, 43.76], [-2.01, 3.93, 41.45], [0.9, 12.81, 41.45], [0.89, 12.82, 39.13], [-2.69, 5.93, 38.44], [-2.7, 5.93, 36.33], [-1.96, 3.9, 35.59], [0.96, 12.8, 33.57], [-1.95, 3.87, 33.28], [-4.12, 9.91, 46.82], [0.18, 3.45, 46.63], [0.17, 3.49, 44.45], [3.75, 10.38, 43.76], [0.88, 1.5, 41.45], [3.79, 10.38, 41.45], [3.77, 10.39, 39.13], [0.19, 3.5, 38.44], [0.17, 3.51, 36.34], [-4.12, 9.97, 35.63], [3.85, 10.3, 33.68], [-4.08, 9.91, 33.32], [2.37, 8.7, 46.82], [1.62, 10.73, 46.63], [1.62, 10.77, 44.45], [0.15, 9.17, 43.76], [2.32, 8.78, 41.45], [0.18, 9.17, 41.45], [0.17, 9.18, 39.13], [1.63, 10.78, 38.44], [1.63, 10.79, 36.32], [2.37, 8.75, 35.57], [0.29, 9.15, 33.72], [2.39, 8.7, 33.17], [0.2, 14.76, 46.82], [4.5, 8.31, 46.63], [4.5, 8.35, 44.45], [3.03, 6.74, 43.76], [0.16, 14.85, 41.45], [3.07, 6.74, 41.45], [3.05, 6.75, 39.13], [4.52, 8.36, 38.44], [4.51, 8.36, 36.33], [0.22, 14.83, 35.59], [3.16, 6.66, 33.61], [0.25, 14.85, 33.26], [-0.52, 11.12, 46.82], [-1.26, 13.16, 46.63], [-1.27, 13.2, 44.45], [-2.74, 11.6, 43.76], [-0.57, 11.21, 41.45], [-2.7, 11.6, 41.45], [-2.72, 11.61, 39.13], [-1.25, 13.21, 38.44], [-1.25, 13.22, 36.33], [-0.5, 11.17, 35.58], [-2.59, 11.55, 33.79], [-0.48, 11.17, 33.24]], "largest_force_eV_per_A": 0.05}, "notes_on_the_results": {"warnings": ["The Fermi level has reached r²SCAN's own valence band, whose carriers hold it back, so the barriers are less sure. The edges are read just behind the relaxed atoms.", "The joined cell has rearranged, moving an atom of Ca in Ca₃VN₃ by 1.6 Å, and another search could end elsewhere.", "The crystals have begun to react or mix, and the values include that. These atoms have lost at least half of their shortest bonds to their own crystal, and are bonded to the other: 2 Ca of Ca₃VN₃ (from N to S)."]}, "run_times": ["structure search with the learned potential PET-MAD and D3 (224 atoms): 594 s on 16 vCPUs (AMD EPYC).", "r²SCAN+rVV10 potentials and edges of a bulk crystal in our DFT code (14 atoms): 5 s on 16 vCPUs (AMD EPYC).", "HSE06 band edges of a bulk crystal in our DFT code (14 atoms): 10 s on 16 vCPUs (AMD EPYC).", "r²SCAN+rVV10 relaxation of a slab in our DFT code, 5 runs (84 to 224 atoms): 69 to 1,135 s each on 16 vCPUs (AMD EPYC, Intel Xeon).", "r²SCAN+rVV10 single point of a slab in our DFT code, 2 runs (224 atoms): 407 to 475 s each on 60 vCPUs (Intel Xeon).", "r²SCAN+rVV10 single point of a slab in our DFT code, 3 runs (84 to 140 atoms): 109 to 202 s each on 16 vCPUs (Intel Xeon)."]}